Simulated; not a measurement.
{"formula": "Y5GaBi2", "space_group": "Pnma", "property": "magnetic ground state among collinear orders", "method": {"name": "r²SCAN+rVV10", "program": "dft", "known_error": "On metals with no moment on V to Ni or in an f shell in our tests, it told rightly whether a magnet has a net moment or is an antiferromagnet in 4 of 7, gave moments to 7 of 18 that have no magnetic order, and made weak magnets' moments several times too large. Its competing phases and elements may have used any of our builds. Put on one zero, their energies agreed within 0.13 meV per atom in nine of ten, but about one magnetic run in fifty ended in another state."}, "notes": ["The moments are spins alone, and a site's is that within a sphere whose radius is about 0.4 of its atom's shortest bond.", "A label such as Y1 counts that element's sites, in the structure's order.", "The values with spin–orbit coupling rest on a further run, with no atom moved and the spins started along c. All the others leave it out.", "The polarisation is averaged over about 0.1 eV."], "caution": "Some of these results are doubtful; see the notes after them.", "structure": {"cell": {"a": 12.06, "b": 9.227, "c": 8.114}, "sites": [["Y", "4c", 0.0002, 0.25, 0.0372], ["Y", "4c", 0.2153, 0.25, 0.3315], ["Y", "4c", 0.2982, 0.25, 0.8596], ["Y", "8d", 0.0658, 0.0508, 0.6802], ["Ga", "4c", 0.479, 0.25, 0.094], ["Bi", "8d", 0.1732, 0.5082, 0.0658]], "relaxed_in": "r²SCAN+rVV10", "starting_structure": "a guess, made by putting other elements into another crystal's structure, and relaxing or resizing it with learned potentials"}, "values": {"magnetic_order": "ferromagnetic", "kind_of_order_is_decided_in_this_method": false, "net_moment_μB_per_formula_unit": 1.89, "magnetisation_T": 0.098, "site_moments_μB": {"Y1": 0.13, "Y2": 0.17, "Y3": 0.14, "Y4": 0.16, "Ga": -0.07}, "spin_polarisation_at_fermi_level_percent": 41, "with_spin_orbit": {"sizes_of_spin_moments_μB": {"Y": 0.15}, "net_spin_moment_μB_per_formula_unit": 1.93}, "without_it_on_the_same_k_points": {"sizes_of_spin_moments_μB": {"Y": 0.15}, "net_spin_moment_μB_per_formula_unit": 1.92}, "list_of_orders": [{"order": "parallel spins", "energy_meV_per_magnetic_atom": 0}, {"order": "no moments", "energy_meV_per_magnetic_atom": 16.4}]}, "ground_state": {"method": "r²SCAN+rVV10", "program": "dft", "energy_above_hull_meV_per_atom": 0}, "notes_on_the_results": {"notes": ["A rougher run with slight opposed spins ended close enough in energy to parallel spins that those may not be the lowest, so the kind of order isn't decided.", "By their coarse meshes of k-points, the list's energies can be several meV off.", "DFT often gives a metal weak moments that the real one lacks, so this one's may not be real.", "This is the lowest state found from 12 collinear starts. The list's distances and energies, per Y, are from rougher runs with fewer k-points, on the structure relaxed from parallel spins. With the two compared states relaxed and with the full k-points, the best other state lies 13.6 meV per Y higher. One rougher run, whose opposed spins are slight within the atomic spheres, ended 5.8 meV per Y above parallel spins, and isn't counted among the other states. So parallel spins may lead by less or not at all."]}}